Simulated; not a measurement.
{"material": "P6₃mc BeO(11-20) on F-43m GaN(110)", "family": "junctions of semiconductors and insulators", "design": {"substrate": "GaN F-43m", "film": "BeO", "fit": 1}, "method": "One abrupt interface between two stoichiometric slabs in vacuum, at 0 K, with the film strained to the substrate. Each crystal was relaxed beforehand in r²SCAN+rVV10 in VASP. The learned potential PET-MAD ranked its faces and endings, and with D3 chose the arrangement, and but for a ferromagnet set the film's thinning and inner displacements and each slab's far face, which DFT holds as they are. r²SCAN+rVV10 in our DFT code (PAW, 480 eV, dipole correction) relaxed up to 6 Å on each side of the interface, and the same atoms of each slab alone, for up to three pairs of endings. The values are those of the pair with the highest work of separation less what its two cuts cost in the potential. Band edges are those of the unstrained bulk crystals in HSE06, plus any spin–orbit shift from r²SCAN in VASP, lined up by the atoms' potentials in each slab's middle, and followed to the interface along any field there.", "check_against_measurements": {"summary": "The valence offsets were compared with published measurements on 103 pairs, whatever face was measured, and the conduction offsets on 40, many of them derived from measured gaps. They were 0.91 and 0.93 eV off (root mean square). Half of the valence offsets were within 0.38 eV, but 19 missed by over 1 eV, and the worst by 3.9 eV. Sorted afterwards, those with a face that is said to be made neutral by a partly filled plane, or with a warning of a field, did no better than predicting no change, and those with a gap of over 6 eV were about 1.2 eV off. The work and the dipole are unchecked. About a fifth of the library was added after this comparison: most of its magnets, ordered alloys and semimetals, every crystal of over 24 atoms, and those with Pr, Nd or a noble gas.", "properties": {"valence offset": {"bar": "missed, with a mean error in a change of 0.92 eV, against a bar of 0.35 and 1.76 for predicting no change", "least_change_taken_as_resolved": "0.95 eV"}, "conduction offset": {"bar": "missed, with a mean error in a change of 0.70 eV, against a bar of 0.35 and 1.42 for predicting no change", "least_change_taken_as_resolved": "0.95 eV"}}}, "known_limit": "Our DFT code often warns that a k-mesh, which is shifted off Γ, lacks the crystal's symmetry. For 107 bulk crystals with that warning, the HSE06 gaps were within 0.1 eV of VASP's. Its effect on the slabs is untested.", "warnings": ["Nothing tests whether the two crystals would react, or whether this interface could be grown. Other faces, endings or oxygen contents can give very different values."], "substrate": {"formula": "GaN", "space_group": "F-43m", "lattice_lengths_A": [4.497, 4.497, 4.497], "face": "(110)", "cells_in_the_ending": 1, "outer_planes_before_relaxing": "GaN, GaN at 1.6 Å", "hse06_gap_eV": 3.0, "spin_orbit_coupling_included": true, "bare_ionisation_energy_eV": 6.67, "bare_electron_affinity_eV": 3.66}, "film": {"formula": "BeO", "space_group": "P6_3mc", "lattice_lengths_A": [2.689, 2.689, 4.366], "face": "(11-20)", "cells_in_the_ending": 1, "outer_planes_before_relaxing": "Be₂O₂, Be₂O₂ at 1.3 Å, Be₂O₂ at 2.7 Å", "hse06_gap_eV": 9.59, "spin_orbit_coupling_included": false, "bare_ionisation_energy_eV": 8.64, "bare_electron_affinity_eV": -0.95}, "fit": "2 cells of BeO(11-20) on 3 of GaN(110), with [0001] along [001], in 42.9 Å² and 168 atoms; the film is strained by +3.0% and +2.4% in the plane and −0.9% along its normal", "values": {"valence_offset_eV": -1.67, "conduction_offset_eV": 4.92, "work_of_separation_J_per_m2": 0.69, "shortest_distance_across_A": 1.64, "interface_dipole_eV": 0.3, "alignment": "straddling (type I), with the lower conduction edge in GaN and the higher valence edge in GaN"}, "standard_errors": {}, "definitions": {"valence_offset_eV": "The film's valence edge less the substrate's.", "conduction_offset_eV": "The film's conduction edge less the substrate's.", "work_of_separation_J_per_m2": "The energy to part the interface into two relaxed slabs, with the film still strained.", "shortest_distance_across_A": "The shortest distance between an atom of the substrate and one of the film.", "interface_dipole_eV": "How far joining raises the film's levels against the substrate's, from where a common vacuum level puts them."}, "search": ["the learned potential PET-MAD, with D3's dispersion, relaxed 32 placings, and has a work of separation of 0.73 J/m² for this one", "GaN ends, before relaxing and in one cell of its face, in GaN, GaN at 1.6 Å", "BeO ends, before relaxing and in one cell of its face, in Be₂O₂, Be₂O₂ at 1.3 Å, Be₂O₂ at 2.7 Å"], "other_endings": [], "bonding": "shortest distance across 1.64 Å (Be–N, the film's atom first); contacts within 1.17 times their covalent radii and 0.7 Å of both atoms' shortest: Be–N 4.7 per nm² at 1.64–1.85 Å, O–Ga 4.7 per nm² at 2.04–2.20 Å, Be–Ga 2.3 per nm² at 2.50 Å", "structure": {"cell_A": [[0.0, 4.497, 0.0], [-9.539, 0.0, 0.0], [0.0, 0.0, 48.0]], "symbols": "Ga N Ga N Ga N Ga N Ga N Ga N Ga N Ga N Ga N Ga N Ga N Ga N Ga N Ga N Ga N Ga N Ga N Ga N Ga N Ga N Ga N Ga N Ga N Ga N Ga N Ga N Ga N Ga N Ga N Ga N Ga N Ga N Ga N Ga N Ga N Ga N Be Be O O Be Be O O Be Be O O Be Be O O Be Be O O Be Be O O Be Be O O Be Be O O Be Be O O Be Be O O Be Be O O Be Be O O Be Be O O Be Be O O Be Be O O Be Be O O Be Be O O Be Be O O Be Be O O Be Be O O Be Be O O Be Be O O Be Be O O Be Be O O", "substrate_atoms": 72, "positions_from_the_learned_potential_A": [[-4.77, 2.47, 7.23], [-3.18, 3.36, 7.0], [-6.36, 0.02, 8.56], [-4.77, 1.12, 8.6], [-4.77, 2.26, 10.21], [-6.36, 3.38, 10.18], [-6.36, 0.0, 11.77], [-4.77, 1.12, 11.77], [-4.77, 2.25, 13.36], [-6.36, 3.37, 13.36], [-3.18, 0.0, 14.95], [-4.77, 1.12, 14.95], [-4.77, 2.25, 16.54], [-3.18, 3.37, 16.54], [-6.36, 0.0, 18.13], [-4.77, 1.12, 18.13], [-4.77, 2.23, 19.76], [-6.35, 3.38, 19.74], [-6.34, 4.49, 21.35], [-4.77, 1.14, 21.4], [-4.75, 2.24, 23.09], [-6.36, 3.35, 23.0], [-6.4, 0.16, 24.47], [-4.75, 0.99, 24.63], [-1.59, 2.47, 7.23], [-9.54, 3.36, 7.0], [-3.18, 0.02, 8.56], [-1.59, 1.12, 8.6], [-1.59, 2.26, 10.21], [-3.18, 3.38, 10.18], [-3.18, 0.0, 11.77], [-1.59, 1.12, 11.77], [-1.59, 2.25, 13.36], [-3.18, 3.37, 13.36], [-0.0, 0.0, 14.95], [-1.59, 1.12, 14.95], [-1.59, 2.25, 16.54], [-0.0, 3.37, 16.54], [-3.18, 0.0, 18.13], [-1.59, 1.12, 18.13], [-1.61, 2.26, 19.69], [-3.2, 3.38, 19.73], [-3.2, 4.49, 21.34], [-1.61, 1.11, 21.23], [-1.6, 2.26, 22.81], [-3.18, 3.36, 22.96], [-3.05, 0.15, 24.45], [-1.52, 1.17, 24.31], [-7.95, 2.47, 7.23], [-6.36, 3.36, 7.0], [-9.54, 0.02, 8.56], [-7.95, 1.12, 8.6], [-7.95, 2.26, 10.21], [-9.54, 3.38, 10.18], [0.0, 0.0, 11.77], [-7.95, 1.12, 11.77], [-7.95, 2.25, 13.36], [0.0, 3.37, 13.36], [-6.36, 0.0, 14.95], [-7.95, 1.12, 14.95], [-7.95, 2.25, 16.54], [-6.36, 3.37, 16.54], [0.0, 0.0, 18.13], [-7.95, 1.12, 18.13], [-7.93, 2.25, 19.7], [-9.54, 3.35, 19.68], [-0.0, 0.03, 21.2], [-7.93, 1.12, 21.27], [-7.95, 2.27, 22.83], [-0.0, 3.34, 22.74], [-0.07, 0.11, 24.12], [-8.04, 1.09, 24.31], [-5.14, 3.35, 40.83], [-1.6, 1.1, 40.83], [-5.02, 0.37, 41.0], [-1.72, 2.62, 41.0], [-2.59, 3.23, 39.78], [-4.15, 0.98, 39.78], [-2.59, 0.43, 39.76], [-4.15, 2.67, 39.76], [-4.96, 3.23, 38.38], [-1.78, 0.98, 38.38], [-4.97, 0.43, 38.39], [-1.77, 2.68, 38.39], [-2.57, 3.23, 37.07], [-4.16, 0.98, 37.07], [-2.59, 0.43, 37.07], [-4.16, 2.67, 37.07], [-4.96, 3.23, 35.74], [-1.78, 0.98, 35.74], [-4.97, 0.43, 35.74], [-1.77, 2.67, 35.74], [-2.57, 3.23, 34.41], [-4.16, 0.98, 34.41], [-2.59, 0.43, 34.41], [-4.16, 2.67, 34.41], [-4.96, 3.23, 33.08], [-1.78, 0.98, 33.08], [-4.97, 0.43, 33.08], [-1.77, 2.67, 33.08], [-2.57, 3.23, 31.74], [-4.16, 0.98, 31.74], [-2.59, 0.43, 31.74], [-4.16, 2.67, 31.74], [-4.95, 3.24, 30.43], [-1.77, 0.97, 30.4], [-4.97, 0.43, 30.41], [-1.76, 2.67, 30.42], [-2.57, 3.23, 29.13], [-4.14, 1.0, 29.09], [-2.59, 0.42, 29.07], [-4.15, 2.69, 29.12], [-4.97, 3.29, 27.78], [-1.74, 0.95, 27.68], [-4.98, 0.47, 27.76], [-1.76, 2.63, 27.73], [-2.81, 3.29, 26.8], [-4.25, 1.15, 26.4], [-2.77, 0.29, 26.45], [-4.17, 2.7, 26.55], [-0.37, 3.35, 40.83], [-6.37, 1.1, 40.83], [-0.25, 0.37, 41.0], [-6.49, 2.62, 41.0], [-7.36, 3.23, 39.78], [-8.92, 0.98, 39.78], [-7.36, 0.43, 39.76], [-8.92, 2.67, 39.76], [-0.19, 3.23, 38.38], [-6.55, 0.98, 38.38], [-0.2, 0.43, 38.39], [-6.54, 2.68, 38.39], [-7.34, 3.23, 37.07], [-8.93, 0.98, 37.07], [-7.35, 0.43, 37.07], [-8.92, 2.67, 37.07], [-0.19, 3.23, 35.74], [-6.55, 0.98, 35.74], [-0.2, 0.43, 35.74], [-6.54, 2.67, 35.74], [-7.34, 3.23, 34.41], [-8.93, 0.98, 34.41], [-7.35, 0.43, 34.41], [-8.92, 2.67, 34.41], [-0.19, 3.23, 33.08], [-6.55, 0.98, 33.08], [-0.2, 0.43, 33.08], [-6.54, 2.67, 33.08], [-7.34, 3.23, 31.74], [-8.93, 0.98, 31.74], [-7.35, 0.43, 31.74], [-8.92, 2.67, 31.74], [-0.19, 3.23, 30.4], [-6.55, 0.98, 30.43], [-0.2, 0.42, 30.41], [-6.54, 2.67, 30.43], [-7.37, 3.24, 29.17], [-8.98, 0.97, 29.02], [-7.36, 0.43, 29.09], [-8.93, 2.67, 29.07], [-0.21, 3.26, 27.69], [-6.48, 1.03, 27.83], [-0.25, 0.38, 27.75], [-6.53, 2.71, 27.81], [-7.51, 3.48, 26.87], [-8.27, 1.43, 25.9], [-7.16, 0.42, 26.48], [-8.78, 2.79, 26.39]], "relaxed_positions_A": [[-4.77, 2.47, 7.23], [-3.18, 3.36, 7.0], [-6.36, 0.02, 8.56], [-4.77, 1.12, 8.6], [-4.77, 2.26, 10.21], [-6.36, 3.38, 10.18], [-6.36, 0.0, 11.77], [-4.77, 1.12, 11.77], [-4.77, 2.25, 13.36], [-6.36, 3.37, 13.36], [-3.18, 0.0, 14.95], [-4.77, 1.12, 14.95], [-4.77, 2.25, 16.54], [-3.18, 3.37, 16.54], [-6.36, 0.0, 18.13], [-4.77, 1.12, 18.13], [-4.77, 2.23, 19.76], [-6.34, 3.38, 19.74], [-6.33, 4.49, 21.35], [-4.77, 1.14, 21.4], [-4.75, 2.23, 23.09], [-6.36, 3.35, 23.0], [-6.4, 0.16, 24.45], [-4.75, 0.99, 24.64], [-1.59, 2.47, 7.23], [-9.54, 3.36, 7.0], [-3.18, 0.02, 8.56], [-1.59, 1.12, 8.6], [-1.59, 2.26, 10.21], [-3.18, 3.38, 10.18], [-3.18, 0.0, 11.77], [-1.59, 1.12, 11.77], [-1.59, 2.25, 13.36], [-3.18, 3.37, 13.36], [0.0, 0.0, 14.95], [-1.59, 1.12, 14.95], [-1.59, 2.25, 16.54], [0.0, 3.37, 16.54], [-3.18, 0.0, 18.13], [-1.59, 1.12, 18.13], [-1.61, 2.26, 19.69], [-3.2, 3.38, 19.73], [-3.2, 4.49, 21.34], [-1.61, 1.11, 21.23], [-1.59, 2.26, 22.82], [-3.17, 3.36, 22.97], [-3.05, 0.16, 24.45], [-1.51, 1.18, 24.33], [-7.95, 2.47, 7.23], [-6.36, 3.36, 7.0], [-9.54, 0.02, 8.56], [-7.95, 1.12, 8.6], [-7.95, 2.26, 10.21], [-9.54, 3.38, 10.18], [0.0, 0.0, 11.77], [-7.95, 1.12, 11.77], [-7.95, 2.25, 13.36], [0.0, 3.37, 13.36], [-6.36, 0.0, 14.95], [-7.95, 1.12, 14.95], [-7.95, 2.25, 16.54], [-6.36, 3.37, 16.54], [0.0, 0.0, 18.13], [-7.95, 1.12, 18.13], [-7.93, 2.25, 19.7], [-9.53, 3.35, 19.68], [-0.0, 0.03, 21.21], [-7.93, 1.11, 21.27], [-7.96, 2.27, 22.83], [0.0, 3.34, 22.75], [-0.06, 0.09, 24.14], [-8.04, 1.09, 24.31], [-5.15, 3.36, 40.86], [-1.6, 1.11, 40.86], [-5.02, 0.38, 41.03], [-1.73, 2.63, 41.03], [-2.59, 3.23, 39.81], [-4.15, 0.98, 39.81], [-2.59, 0.43, 39.79], [-4.16, 2.68, 39.79], [-4.97, 3.24, 38.41], [-1.78, 0.99, 38.41], [-4.97, 0.44, 38.42], [-1.78, 2.68, 38.42], [-2.58, 3.24, 37.1], [-4.17, 0.99, 37.1], [-2.59, 0.43, 37.1], [-4.16, 2.68, 37.1], [-4.96, 3.24, 35.77], [-1.78, 0.99, 35.77], [-4.97, 0.43, 35.77], [-1.78, 2.68, 35.77], [-2.58, 3.24, 34.44], [-4.17, 0.99, 34.44], [-2.59, 0.43, 34.44], [-4.16, 2.68, 34.44], [-4.96, 3.24, 33.1], [-1.78, 0.99, 33.1], [-4.97, 0.43, 33.1], [-1.78, 2.68, 33.1], [-2.58, 3.24, 31.77], [-4.17, 0.99, 31.77], [-2.59, 0.43, 31.77], [-4.16, 2.68, 31.77], [-4.96, 3.25, 30.45], [-1.77, 0.98, 30.43], [-4.98, 0.44, 30.44], [-1.77, 2.68, 30.44], [-2.57, 3.24, 29.15], [-4.15, 1.0, 29.11], [-2.59, 0.42, 29.1], [-4.15, 2.7, 29.14], [-4.97, 3.29, 27.8], [-1.75, 0.95, 27.69], [-4.98, 0.48, 27.78], [-1.77, 2.64, 27.74], [-2.81, 3.3, 26.8], [-4.25, 1.15, 26.41], [-2.77, 0.3, 26.47], [-4.17, 2.7, 26.56], [-0.38, 3.36, 40.86], [-6.37, 1.11, 40.86], [-0.25, 0.38, 41.03], [-6.5, 2.63, 41.03], [-7.36, 3.23, 39.81], [-8.92, 0.98, 39.81], [-7.36, 0.43, 39.79], [-8.93, 2.68, 39.79], [-0.2, 3.24, 38.41], [-6.55, 0.99, 38.41], [-0.2, 0.44, 38.42], [-6.55, 2.68, 38.42], [-7.35, 3.24, 37.1], [-8.94, 0.99, 37.1], [-7.36, 0.43, 37.1], [-8.93, 2.68, 37.1], [-0.19, 3.24, 35.77], [-6.55, 0.99, 35.77], [-0.2, 0.43, 35.77], [-6.54, 2.68, 35.77], [-7.35, 3.24, 34.44], [-8.94, 0.99, 34.44], [-7.36, 0.43, 34.44], [-8.93, 2.68, 34.44], [-0.19, 3.24, 33.1], [-6.55, 0.99, 33.1], [-0.2, 0.43, 33.1], [-6.54, 2.68, 33.1], [-7.35, 3.24, 31.77], [-8.94, 0.99, 31.77], [-7.36, 0.43, 31.77], [-8.93, 2.68, 31.77], [-0.19, 3.24, 30.43], [-6.56, 0.99, 30.45], [-0.2, 0.43, 30.44], [-6.54, 2.68, 30.46], [-7.37, 3.24, 29.19], [-8.98, 0.97, 29.04], [-7.36, 0.43, 29.11], [-8.93, 2.68, 29.08], [-0.22, 3.26, 27.7], [-6.49, 1.04, 27.84], [-0.26, 0.38, 27.77], [-6.54, 2.72, 27.82], [-7.51, 3.5, 26.88], [-8.26, 1.45, 25.9], [-7.17, 0.44, 26.49], [-8.78, 2.82, 26.39]], "largest_force_eV_per_A": 0.078}, "run_times": ["structure search with the learned potential PET-MAD and D3 (168 atoms): 586 s on 16 vCPUs (AMD EPYC).", "r²SCAN+rVV10 potentials and edges of a bulk crystal in our DFT code, 2 runs (2 to 4 atoms): 3 to 6 s each on 16 vCPUs (AMD EPYC).", "HSE06 band edges of a bulk crystal in our DFT code, 2 runs (2 to 4 atoms): 4 s each on 16 vCPUs (AMD EPYC).", "r²SCAN+rVV10 relaxation of a slab in our DFT code, 3 runs (72 to 168 atoms): 38 to 229 s each on 16 vCPUs (AMD EPYC).", "r²SCAN+rVV10 single point of a slab in our DFT code, 3 runs (72 to 168 atoms): 22 to 150 s each on 16 vCPUs (AMD EPYC, Intel Xeon)."]}